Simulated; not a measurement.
{"formula": "Sc7Rh3", "space_group": "P6_3mc", "property": "a calculation that gave no result", "of": {"calculation": "magnetocrystalline anisotropy", "settings": {"functional": "r2SCAN", "self-consistent": false}}, "method": {"name": "magnetocrystalline anisotropy, for the crystal as relaxed in r²SCAN", "program": "dft"}, "caution": "The crystal's structure or ground state is in some doubt; see the notes after the results.", "structure": {"cell": {"a": 9.134, "c": 5.741}, "sites": [["Sc", "2b", "1/3", "2/3", 0], ["Sc", "6c", 0.1252, 0.8748, 0.201], ["Sc", "6c", 0.4595, 0.5405, 0.4975], ["Rh", "6c", 0.1899, 0.8101, 0.7663]], "relaxed_in": "r²SCAN", "starting_structure": "a guess, made by putting other elements into another crystal's structure, and relaxing or resizing it with learned potentials"}, "ground_state": {"method": "r²SCAN", "program": "dft", "energy_above_hull_meV_per_atom": 34, "magnetic_order": "ferromagnetic"}, "notes_on_the_results": {"notes": ["The anisotropy is not settled, since the spins' response to spin–orbit coupling could not be solved.", "The remaining notes are on the crystal's structure and ground state.", "DFT often gives a metal weak moments that the real one lacks, so this one's may not be real."]}, "run_times": {"this_calculation": ["r²SCAN single point with force-theorem magnetic anisotropy, stopped by an error (20 atoms, 112 k-points, spin-polarised): 1.7 min on 16 vCPUs (AMD EPYC)."]}}